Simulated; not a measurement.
{"material": "P4/nmm Ta₂Se(001) on P6₃/mmc GaSe(0001)", "family": "metals on semiconductors and insulators", "design": {"substrate": "GaSe P6_3/mmc", "film": "Ta2Se", "fit": 1}, "method": "One abrupt interface between two stoichiometric slabs in vacuum, at 0 K, with the film strained to the substrate. Indices are on the axes of each space group's standard setting. Each crystal was relaxed beforehand in r²SCAN+rVV10 in VASP. The learned potential PET-MAD ranked its faces and endings, and with D3 chose the arrangement, and but for magnetic metals and some other magnets set the film's thinning and inner displacements and each slab's far face, which DFT holds as they are. r²SCAN+rVV10 in our DFT code (PAW, 480 eV, dipole correction) relaxed up to 6 Å on each side of the interface, and the same atoms of each slab alone, for up to three pairs of endings. The values are those of the pair with the highest work of separation less the cost of its two cuts, which is the potential's less what the bare slabs gain in DFT. Band edges are those of the unstrained bulk crystals in HSE06, plus any spin–orbit shift from r²SCAN in VASP, lined up by the atoms' potentials in each slab's middle, and followed to the interface along any field there.", "check_against_measurements": {"summary": "The barriers were compared with published measurements on 249 pairs, whatever face was measured and with a pair's two barriers related by its measured gap, and were 0.45 eV off for electrons and 0.53 for holes (root mean square), with the largest misses on wide gaps. Their differences between two substrates under one metal beat predicting none, though for electrons only narrowly without the gaps of over 5 eV, but those between two metals on one substrate didn't: they were 0.44 eV off against 0.38, though 70% of those measured at 0.2 eV or more had the right sign. The works were compared with those of 62 pairs, mostly from liquid drops on ceramics or glass and then raised by 28% (the median by which the solid metals' calculated surface energies exceed their liquids' measured surface tensions), and were 0.76 J/m² too high on average, most of all on nitrides, SiC and diamond, and their differences were worse than predicting none (1.04 against 0.54 J/m²). The dipole is unchecked. Where two metals' barriers were calculated to differ by 0.65 eV or more, the measured difference was typically a third of that, so a ranking of metals is the calculation's, and may not hold in real contacts. The 25 electron barriers that were calculated at 0.6 eV or less, with 1.5 eV or more for holes, were 0.5 eV too low on average. About a fifth of the library was added after this comparison: most of its magnets, ordered alloys and semimetals, every crystal of over 24 atoms, and those with Pr, Nd or a noble gas. Eleven electron barriers with those metals, seven of them Cr's, were then 0.77 eV off, or 0.43 without Cr on BN, which was 2.2 eV too low. Three more were stopped unfinished.", "properties": {"electron barrier": {"bar": "missed, with an error in a change of substrate of 0.63 eV, against a bar of 0.40 and 1.31 for predicting no change", "least_change_taken_as_resolved": "0.65 eV"}, "hole barrier": {"bar": "missed, with an error in a change of substrate of 0.80 eV, against a bar of 0.40 and 1.71 for predicting no change", "least_change_taken_as_resolved": "0.8 eV"}}, "failed": {"a barrier's change between two metals on one substrate": "an error of 0.44 eV, against a bar of 0.40 and 0.38 for predicting no change", "work of separation": "an error in a change of 1.04 J/m², against a bar of 0.45 and 0.54 for predicting no change"}}, "known_limit": "Against measurements of liquid metals on crystals with a gap, this method's works of separation did worse than predicting no change. They are those of ideal, clean faces, and can be many times the measured ones, above all on diamond, SiC and nitrides.", "warnings": ["Nothing tests how far the two crystals would react in time, or whether this interface could be grown. Other faces, endings or oxygen contents can give very different values."], "caution": "Some of these results are doubtful; see the notes after them.", "substrate": {"formula": "GaSe", "space_group": "P6_3/mmc", "lattice_lengths_A": [3.757, 3.757, 16.024], "face": "(0001)", "cells_in_the_ending": 1, "outer_planes_before_relaxing": "Se, Ga at 1.2 Å", "on_the_relaxed_bare_face": "each element's outermost atom lies at a depth of 0.0 Å for Se and 1.2 Å for Ga", "hse06_gap_eV": 1.79, "r2scan_rvv10_gap_without_spin_orbit_coupling_eV": 1.41, "spin_orbit_coupling_included": true, "bare_ionisation_energy_eV": 5.44, "bare_electron_affinity_eV": 3.64}, "film": {"formula": "Ta2Se", "space_group": "P4/nmm", "lattice_lengths_A": [3.366, 3.366, 9.98], "face": "(001)", "cells_in_the_ending": 1, "outer_planes_before_relaxing": "Se, Ta at 1.2 Å, Ta at 2.8 Å", "on_the_relaxed_bare_face": "each element's outermost atom lies at a depth of 0.0 Å for Se and 1.3 Å for Ta", "note": "The lattice lengths are the unstrained crystal's, and the bare levels the strained film's.", "bare_work_function_eV": 3.71}, "fit": "8 cells of Ta₂Se(001) on 7 of GaSe(0001), with [010] along [1-100], in 85.6 Å² and 180 atoms; the film is strained by −2.3% and −3.3% in the plane and +3.3% along its normal", "values": {"electron_barrier_eV": 0.22, "hole_barrier_eV": 1.58, "work_of_separation_J_per_m2": 0.36, "shortest_distance_across_A": 3.59, "interface_dipole_eV": -0.15}, "standard_errors": {"electron_barrier_eV": 0.2, "hole_barrier_eV": 0.2, "interface_dipole_eV": 0.2}, "definitions": {"electron_barrier_eV": "The substrate's conduction edge less the Fermi level.", "hole_barrier_eV": "The Fermi level less the substrate's valence edge.", "work_of_separation_J_per_m2": "The energy to part the interface into two relaxed slabs, with the film still strained.", "shortest_distance_across_A": "The shortest distance between an atom of the substrate and one of the film.", "interface_dipole_eV": "How far joining raises the film's levels against the substrate's, from where a common vacuum level puts them.", "standard_errors": "Rough allowances for tied endings, a field in a slab, charge in r²SCAN's bands or a semimetal's gap on the k-mesh. They aren't statistical, and leave out the method's own error."}, "search": ["the learned potential PET-MAD, with D3's dispersion, relaxed 32 placings, and has a work of separation of 0.38 J/m² for this one", "GaSe ends, before relaxing and in one cell of its face, in Se, Ga at 1.2 Å", "Ta₂Se ends, before relaxing and in one cell of its face, in Se, Ta at 1.2 Å, Ta at 2.8 Å"], "other_endings": [], "bonding": "shortest distance across 3.59 Å (Se–Se, the film's atom first); contacts within 1.17 times their covalent radii and 0.7 Å of both atoms' shortest: none", "structure": {"cell_A": [[0.0, 6.508, 0.0], [-13.151, -3.254, 0.0], [0.0, 0.0, 56.0]], "symbols": "Se Ga Ga Se Se Ga Ga Se Se Ga Ga Se Se Ga Ga Se Se Ga Ga Se Se Ga Ga Se Se Ga Ga Se Se Ga Ga Se Se Ga Ga Se Se Ga Ga Se Se Ga Ga Se Se Ga Ga Se Se Ga Ga Se Se Ga Ga Se Se Ga Ga Se Se Ga Ga Se Se Ga Ga Se Se Ga Ga Se Se Ga Ga Se Se Ga Ga Se Se Ga Ga Se Se Ta Ta Ta Ta Se Se Ta Ta Ta Ta Se Se Ta Ta Ta Ta Se Se Ta Ta Ta Ta Se Se Ta Ta Ta Ta Se Se Ta Ta Ta Ta Se Se Ta Ta Ta Ta Se Se Ta Ta Ta Ta Se Se Ta Ta Ta Ta Se Se Ta Ta Ta Ta Se Se Ta Ta Ta Ta Se Se Ta Ta Ta Ta Se Se Ta Ta Ta Ta Se Se Ta Ta Ta Ta Se Se Ta Ta Ta Ta Se Se Ta Ta Ta Ta Se", "substrate_atoms": 84, "positions_from_the_learned_potential_A": [[-11.27, 2.17, 7.16], [-9.4, 1.09, 8.32], [-9.39, 1.08, 10.76], [-11.27, 2.17, 11.92], [-9.39, 1.08, 15.18], [-11.27, 2.17, 16.34], [-11.27, 2.17, 18.78], [-9.39, 1.08, 19.94], [-11.27, 2.17, 23.2], [-9.4, 1.09, 24.35], [-9.4, 1.08, 26.79], [-11.27, 2.16, 27.96], [-7.52, 2.17, 7.16], [-5.64, 1.09, 8.32], [-5.64, 1.08, 10.76], [-7.52, 2.17, 11.92], [-5.64, 1.08, 15.18], [-7.52, 2.17, 16.34], [-7.52, 2.17, 18.78], [-5.64, 1.08, 19.94], [-7.52, 2.17, 23.2], [-5.64, 1.08, 24.35], [-5.64, 1.07, 26.79], [-7.52, 2.16, 27.95], [-9.39, -1.08, 7.16], [-7.52, 4.34, 8.32], [-7.51, 4.34, 10.76], [-9.39, -1.08, 11.92], [-7.52, 4.34, 15.18], [-9.39, -1.08, 16.34], [-9.39, -1.08, 18.78], [-7.52, 4.34, 19.94], [-9.39, -1.08, 23.2], [-7.51, 4.34, 24.35], [-7.51, 4.33, 26.79], [-9.39, -1.1, 27.95], [-3.76, 2.17, 7.16], [-1.88, 1.09, 8.32], [-1.88, 1.08, 10.76], [-3.76, 2.17, 11.92], [-1.88, 1.08, 15.18], [-3.76, 2.17, 16.34], [-3.76, 2.17, 18.78], [-1.88, 1.08, 19.94], [-3.76, 2.17, 23.2], [-1.88, 1.08, 24.35], [-1.88, 1.07, 26.79], [-3.76, 2.16, 27.94], [-5.64, -1.08, 7.16], [-3.76, 4.34, 8.32], [-3.76, 4.34, 10.76], [-5.64, -1.08, 11.92], [-3.76, 4.34, 15.18], [-5.64, -1.08, 16.34], [-5.64, -1.08, 18.78], [-3.76, 4.34, 19.94], [-5.64, -1.08, 23.2], [-3.76, 4.34, 24.35], [-3.75, 4.34, 26.79], [-5.63, -1.1, 27.96], [-0.0, 2.17, 7.16], [-11.27, -2.17, 8.32], [-11.27, -2.17, 10.76], [0.0, 2.17, 11.92], [-11.27, -2.17, 15.18], [0.0, 2.17, 16.34], [0.0, 2.17, 18.78], [-11.27, -2.17, 19.94], [0.0, 2.17, 23.2], [-11.27, -2.17, 24.35], [-11.27, -2.18, 26.79], [-13.15, -1.09, 27.94], [-1.88, 5.43, 7.16], [-0.0, 4.34, 8.32], [-13.15, 1.08, 10.76], [-1.88, 5.42, 11.92], [0.0, 4.34, 15.18], [-1.88, 5.42, 16.34], [-1.88, 5.42, 18.78], [0.0, 4.34, 19.94], [-1.88, 5.42, 23.2], [-0.0, 4.34, 24.35], [-0.0, 4.34, 26.79], [-1.88, 5.42, 27.97], [-5.18, -1.15, 48.84], [-6.82, 3.73, 47.57], [-5.17, -1.15, 45.92], [-6.82, 3.73, 44.37], [-5.18, -1.15, 42.7], [-6.82, 3.73, 41.42], [-5.18, -1.15, 38.57], [-6.82, 3.73, 37.29], [-5.18, -1.15, 35.62], [-6.82, 3.73, 34.07], [-5.18, -1.14, 32.43], [-6.82, 3.74, 31.15], [-5.18, 2.11, 48.84], [-6.82, 0.48, 47.57], [-5.17, 2.11, 45.92], [-6.82, 0.48, 44.37], [-5.18, 2.11, 42.7], [-6.82, 0.48, 41.42], [-5.18, 2.11, 38.57], [-6.82, 0.48, 37.29], [-5.18, 2.11, 35.62], [-6.82, 0.48, 34.07], [-5.18, 2.11, 32.42], [-6.82, 0.48, 31.14], [-8.47, -1.15, 48.84], [-10.11, 3.73, 47.57], [-8.46, -1.15, 45.92], [-10.11, 3.73, 44.37], [-8.46, -1.15, 42.7], [-10.11, 3.73, 41.42], [-8.46, -1.15, 38.57], [-10.11, 3.73, 37.29], [-8.46, -1.15, 35.62], [-10.11, 3.73, 34.07], [-8.47, -1.15, 32.42], [-10.11, 3.74, 31.14], [-8.47, 2.11, 48.84], [-10.11, 0.48, 47.57], [-8.46, 2.11, 45.92], [-10.11, 0.48, 44.37], [-8.46, 2.11, 42.7], [-10.11, 0.48, 41.42], [-8.46, 2.11, 38.57], [-10.11, 0.48, 37.29], [-8.46, 2.11, 35.62], [-10.11, 0.48, 34.07], [-8.46, 2.11, 32.42], [-10.11, 0.48, 31.15], [-11.75, -1.15, 48.84], [-0.25, 0.48, 47.57], [-11.75, -1.15, 45.92], [-0.24, 0.48, 44.37], [-11.75, -1.15, 42.7], [-0.24, 0.48, 41.42], [-11.75, -1.15, 38.57], [-0.24, 0.48, 37.29], [-11.75, -1.15, 35.62], [-0.24, 0.48, 34.07], [-11.76, -1.15, 32.42], [-0.25, 0.48, 31.14], [-11.75, 2.11, 48.84], [-0.25, 3.73, 47.57], [-11.75, 2.11, 45.92], [-0.24, 3.73, 44.37], [-11.75, 2.11, 42.7], [-0.24, 3.73, 41.42], [-11.75, 2.11, 38.57], [-0.24, 3.73, 37.29], [-11.75, 2.11, 35.62], [-0.24, 3.73, 34.07], [-11.75, 2.11, 32.43], [-0.25, 3.74, 31.14], [-1.89, 2.11, 48.84], [-3.53, 0.48, 47.57], [-1.89, 2.11, 45.92], [-3.53, 0.48, 44.37], [-1.89, 2.11, 42.7], [-3.53, 0.48, 41.42], [-1.89, 2.11, 38.57], [-3.53, 0.48, 37.29], [-1.89, 2.11, 35.62], [-3.53, 0.48, 34.07], [-1.89, 2.11, 32.42], [-3.54, 0.48, 31.14], [-1.89, 5.36, 48.84], [-3.53, 3.73, 47.57], [-1.89, 5.36, 45.92], [-3.53, 3.73, 44.37], [-1.89, 5.36, 42.7], [-3.53, 3.73, 41.42], [-1.89, 5.36, 38.57], [-3.53, 3.73, 37.29], [-1.89, 5.36, 35.62], [-3.53, 3.73, 34.07], [-1.89, 5.36, 32.43], [-3.53, 3.74, 31.14]], "relaxed_positions_A": [[-11.27, 2.17, 7.16], [-9.4, 1.09, 8.32], [-9.39, 1.08, 10.76], [-11.27, 2.17, 11.92], [-9.39, 1.08, 15.18], [-11.27, 2.17, 16.34], [-11.27, 2.17, 18.78], [-9.39, 1.08, 19.94], [-11.27, 2.17, 23.2], [-9.4, 1.08, 24.35], [-9.4, 1.08, 26.78], [-11.28, 2.16, 27.95], [-7.52, 2.17, 7.16], [-5.64, 1.09, 8.32], [-5.64, 1.08, 10.76], [-7.52, 2.17, 11.92], [-5.64, 1.08, 15.18], [-7.52, 2.17, 16.34], [-7.52, 2.17, 18.78], [-5.64, 1.08, 19.94], [-7.52, 2.17, 23.2], [-5.64, 1.08, 24.35], [-5.64, 1.07, 26.78], [-7.52, 2.16, 27.94], [-9.39, -1.08, 7.16], [-7.52, 4.34, 8.32], [-7.51, 4.34, 10.76], [-9.39, -1.08, 11.92], [-7.52, 4.34, 15.18], [-9.39, -1.08, 16.34], [-9.39, -1.08, 18.78], [-7.52, 4.34, 19.94], [-9.39, -1.08, 23.2], [-7.51, 4.34, 24.35], [-7.51, 4.33, 26.78], [-9.38, -1.09, 27.94], [-3.76, 2.17, 7.16], [-1.88, 1.09, 8.32], [-1.88, 1.08, 10.76], [-3.76, 2.17, 11.92], [-1.88, 1.08, 15.18], [-3.76, 2.17, 16.34], [-3.76, 2.17, 18.78], [-1.88, 1.08, 19.94], [-3.76, 2.17, 23.2], [-1.88, 1.08, 24.35], [-1.88, 1.07, 26.78], [-3.76, 2.16, 27.93], [-5.64, -1.08, 7.16], [-3.76, 4.34, 8.32], [-3.76, 4.34, 10.76], [-5.64, -1.08, 11.92], [-3.76, 4.34, 15.18], [-5.64, -1.08, 16.34], [-5.64, -1.08, 18.78], [-3.76, 4.34, 19.94], [-5.64, -1.08, 23.2], [-3.76, 4.34, 24.35], [-3.75, 4.34, 26.78], [-5.63, -1.09, 27.95], [-0.0, 2.17, 7.16], [-11.27, -2.17, 8.32], [-11.27, -2.17, 10.76], [0.0, 2.17, 11.92], [-11.27, -2.17, 15.18], [0.0, 2.17, 16.34], [0.0, 2.17, 18.78], [-11.27, -2.17, 19.94], [0.0, 2.17, 23.2], [-11.27, -2.17, 24.35], [-11.27, -2.18, 26.78], [-13.15, -1.09, 27.93], [-1.88, 5.43, 7.16], [-0.0, 4.34, 8.32], [-13.15, 1.08, 10.76], [-1.88, 5.42, 11.92], [0.0, 4.34, 15.18], [-1.88, 5.42, 16.34], [-1.88, 5.42, 18.78], [0.0, 4.34, 19.94], [-1.88, 5.42, 23.2], [-0.0, 4.34, 24.35], [-0.0, 4.34, 26.78], [-1.88, 5.42, 27.96], [-5.18, -1.14, 48.86], [-6.82, 3.74, 47.6], [-5.18, -1.14, 45.95], [-6.82, 3.74, 44.39], [-5.18, -1.14, 42.72], [-6.82, 3.74, 41.44], [-5.18, -1.14, 38.6], [-6.82, 3.74, 37.31], [-5.18, -1.14, 35.64], [-6.82, 3.74, 34.07], [-5.18, -1.14, 32.42], [-6.82, 3.74, 31.14], [-5.18, 2.11, 48.86], [-6.82, 0.48, 47.6], [-5.18, 2.11, 45.95], [-6.82, 0.49, 44.39], [-5.18, 2.11, 42.72], [-6.82, 0.49, 41.44], [-5.18, 2.11, 38.6], [-6.82, 0.49, 37.31], [-5.18, 2.11, 35.64], [-6.82, 0.49, 34.07], [-5.18, 2.11, 32.41], [-6.82, 0.49, 31.14], [-8.47, -1.14, 48.86], [-10.11, 3.74, 47.6], [-8.46, -1.14, 45.95], [-10.11, 3.74, 44.39], [-8.47, -1.14, 42.72], [-10.11, 3.74, 41.44], [-8.46, -1.14, 38.6], [-10.11, 3.74, 37.31], [-8.46, -1.14, 35.64], [-10.11, 3.74, 34.07], [-8.47, -1.14, 32.42], [-10.11, 3.74, 31.14], [-8.47, 2.11, 48.86], [-10.11, 0.48, 47.6], [-8.46, 2.11, 45.95], [-10.11, 0.49, 44.39], [-8.47, 2.11, 42.72], [-10.11, 0.49, 41.44], [-8.46, 2.11, 38.6], [-10.11, 0.49, 37.31], [-8.46, 2.11, 35.64], [-10.11, 0.49, 34.07], [-8.47, 2.11, 32.42], [-10.11, 0.49, 31.14], [-11.75, -1.14, 48.86], [-0.25, 0.48, 47.6], [-11.75, -1.14, 45.95], [-0.24, 0.49, 44.39], [-11.75, -1.14, 42.72], [-0.25, 0.49, 41.44], [-11.75, -1.14, 38.6], [-0.25, 0.49, 37.31], [-11.75, -1.14, 35.64], [-0.25, 0.49, 34.07], [-11.75, -1.14, 32.42], [-0.25, 0.48, 31.14], [-11.75, 2.11, 48.86], [-0.25, 3.74, 47.6], [-11.75, 2.11, 45.95], [-0.24, 3.74, 44.39], [-11.75, 2.11, 42.72], [-0.25, 3.74, 41.44], [-11.75, 2.11, 38.6], [-0.25, 3.74, 37.31], [-11.75, 2.11, 35.64], [-0.25, 3.74, 34.07], [-11.75, 2.11, 32.42], [-0.25, 3.74, 31.14], [-1.89, 2.11, 48.86], [-3.53, 0.48, 47.6], [-1.89, 2.11, 45.95], [-3.53, 0.49, 44.39], [-1.89, 2.11, 42.72], [-3.53, 0.49, 41.44], [-1.89, 2.11, 38.6], [-3.53, 0.49, 37.31], [-1.89, 2.11, 35.64], [-3.53, 0.49, 34.07], [-1.89, 2.11, 32.41], [-3.53, 0.48, 31.14], [-1.89, 5.37, 48.86], [-3.53, 3.74, 47.6], [-1.89, 5.37, 45.95], [-3.53, 3.74, 44.39], [-1.89, 5.37, 42.72], [-3.53, 3.74, 41.44], [-1.89, 5.37, 38.6], [-3.53, 3.74, 37.31], [-1.89, 5.37, 35.64], [-3.53, 3.74, 34.07], [-1.89, 5.37, 32.43], [-3.53, 3.74, 31.14]], "largest_force_eV_per_A": 0.022}, "notes_on_the_results": {"warnings": ["The Fermi level has reached r²SCAN's own conduction band, whose carriers hold it back, so the barriers are less sure. The edges are read just behind the relaxed atoms."]}, "run_times": ["structure search with the learned potential PET-MAD and D3 (180 atoms): 206 s on 16 vCPUs (AMD EPYC).", "r²SCAN+rVV10 potentials and edges of a bulk crystal in our DFT code (8 atoms): 7 s on 16 vCPUs (Intel Xeon).", "HSE06 band edges of a bulk crystal in our DFT code (8 atoms): 7 s on 16 vCPUs (AMD EPYC).", "r²SCAN+rVV10 relaxation of a slab in our DFT code, 3 runs (84 to 180 atoms): 145 to 1,593 s each on 16 vCPUs (Intel Xeon).", "r²SCAN+rVV10 single point of a slab in our DFT code (180 atoms): 465 s on 60 vCPUs (AMD EPYC).", "r²SCAN+rVV10 single point of a slab in our DFT code, 2 runs (84 to 96 atoms): 280 to 284 s each on 16 vCPUs (Intel Xeon)."]}